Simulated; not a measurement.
{"series": "Reactions of Pt(CH3)3Cp in the gas: insertion at Pt–CH3", "what_changes": "the other molecule", "about": "These values are gathered from the members' own records, and the series may have further members that aren't given here. A pair of members is compared in the methods that have both. The methods disagree on it if two put it in opposite orders, each by more than any stated margin, and it's otherwise too close to tell if one is within that margin. Signs are counted likewise. A percentage is null where the mean size is within the margin. Agreement between methods doesn't show that they're right.", "quantities": [{"quantity": "the reaction's enthalpy at 298 K, in kJ/mol", "methods_and_checks": ["Single points in def2-TZVPD in PySCF, on ωB97X-D3(BJ) structures (or in a few cases ωB97X-V's) that the learned potential OrbMol-v2 proposed, with harmonic thermal terms. Each is one reaction of free molecules in the gas, which was listed by rule, and the pair may react faster in another way. Against measurements on small molecules, ωB97M-V missed three of our five marks. Its reaction enthalpies are off by 7 kJ/mol on average (8%) in 27 cases with no transition metal, which passed, and by 20 (24%) in 14 with one, which missed. Its 16 rates of abstraction are off threefold on average, which passed. Its 12 other rates are off twentyfold, and their changes between like cases by 106%, which missed. The worst are its only two of transition metals: Ti(NMe2)4 with NH3 is ten million times too slow, for no known reason, and Fe(CO)4 with H2, which changes spin, 20,000 times too fast. Its 20 activation energies are off by 7 kJ/mol (42%), which missed. In that order CCSD(T), which lacks that Ti case, is off by 6%, 16%, elevenfold, eightfold and 21%. Four more cases have no calculated rate. Nearly all the rates are of silanes and germanes, and none is of Mo, W, Ru, Rh or Ir, nor of an exchange between centres, a silylation, an addition to an oxo or a transfer of O."], "members": [{"member": "Pt(CH3)3Cp + SiCl2 → Pt(SiCl2CH3)(CH3)2Cp (Cp is cyclopentadienyl, C5H5)", "ωB97M-V": -294.8, "PW6B95-D3(BJ)": -294.9, "PBE0-D3(BJ)": -309.1, "r²SCAN-D4": -306.4}, {"member": "Pt(CH3)3Cp + SiF2 → Pt(SiF2CH3)(CH3)2Cp (Cp is cyclopentadienyl, C5H5)", "note": "Its own record has doubts.", "ωB97M-V": -279.8, "PW6B95-D3(BJ)": -284.1, "PBE0-D3(BJ)": -297.6, "r²SCAN-D4": -304.4}, {"member": "Pt(CH3)3Cp + SiH2 → Pt(SiH2CH3)(CH3)2Cp (Cp is cyclopentadienyl, C5H5)", "note": "Its own record has doubts.", "ωB97M-V": -349.1, "PW6B95-D3(BJ)": -354.6, "PBE0-D3(BJ)": -365.3, "r²SCAN-D4": -367.6}, {"member": "Pt(CH3)3Cp + SiHCl → Pt(SiHClCH3)(CH3)2Cp (Cp is cyclopentadienyl, C5H5)", "note": "Its own record has doubts.", "ωB97M-V": -332.9, "PW6B95-D3(BJ)": -334.5, "PBE0-D3(BJ)": -347.6, "r²SCAN-D4": -347.6}], "agreement": {"margin": 4.0, "all methods": {"on_each_member's_sign": {"agree": 4, "disagree": 0}, "on_each_pair's_order": {"agree": 5, "disagree": 0, "too_close_to_tell": 1}}, "PW6B95-D3(BJ) against ωB97M-V": {"on_each_member's_sign": {"agree": 4, "disagree": 0}, "on_each_pair's_order": {"agree": 6, "disagree": 0}, "mean_difference": -2.88, "mean_absolute_difference_as_percent_of_the_mean_size": 0.9, "mean_absolute_difference_in_changes_between_members_as_percent_of_their_mean_size": 7.7}, "PBE0-D3(BJ) against ωB97M-V": {"on_each_member's_sign": {"agree": 4, "disagree": 0}, "on_each_pair's_order": {"agree": 6, "disagree": 0}, "mean_difference": -15.8, "mean_absolute_difference_as_percent_of_the_mean_size": 5.0, "mean_absolute_difference_in_changes_between_members_as_percent_of_their_mean_size": 4.9}, "r²SCAN-D4 against ωB97M-V": {"on_each_member's_sign": {"agree": 4, "disagree": 0}, "on_each_pair's_order": {"agree": 5, "disagree": 0, "too_close_to_tell": 1}, "mean_difference": -17.3, "mean_absolute_difference_as_percent_of_the_mean_size": 5.5, "mean_absolute_difference_in_changes_between_members_as_percent_of_their_mean_size": 17.4}}}, {"quantity": "the enthalpy of the fastest path's highest saddle over the free reactants at 298 K, in kJ/mol", "methods_and_checks": ["Single points in def2-TZVPD in PySCF, on ωB97X-D3(BJ) structures (or in a few cases ωB97X-V's) that the learned potential OrbMol-v2 proposed, with harmonic thermal terms. Each is one reaction of free molecules in the gas, which was listed by rule, and the pair may react faster in another way. Against measurements on small molecules, ωB97M-V missed three of our five marks. Its reaction enthalpies are off by 7 kJ/mol on average (8%) in 27 cases with no transition metal, which passed, and by 20 (24%) in 14 with one, which missed. Its 16 rates of abstraction are off threefold on average, which passed. Its 12 other rates are off twentyfold, and their changes between like cases by 106%, which missed. The worst are its only two of transition metals: Ti(NMe2)4 with NH3 is ten million times too slow, for no known reason, and Fe(CO)4 with H2, which changes spin, 20,000 times too fast. Its 20 activation energies are off by 7 kJ/mol (42%), which missed. In that order CCSD(T), which lacks that Ti case, is off by 6%, 16%, elevenfold, eightfold and 21%. Four more cases have no calculated rate. Nearly all the rates are of silanes and germanes, and none is of Mo, W, Ru, Rh or Ir, nor of an exchange between centres, a silylation, an addition to an oxo or a transfer of O."], "members": [{"member": "Pt(CH3)3Cp + SiF2 → Pt(SiF2CH3)(CH3)2Cp (Cp is cyclopentadienyl, C5H5)", "note": "Its own record has doubts.", "ωB97M-V": 98.2, "PW6B95-D3(BJ)": 82.1, "PBE0-D3(BJ)": 57.3, "r²SCAN-D4": 27.9}, {"member": "Pt(CH3)3Cp + SiH2 → Pt(SiH2CH3)(CH3)2Cp (Cp is cyclopentadienyl, C5H5)", "note": "Its own record has doubts.", "ωB97M-V": 8.0, "PW6B95-D3(BJ)": -15.9, "PBE0-D3(BJ)": -19.4, "r²SCAN-D4": -29.9}], "agreement": {"margin": 4.0, "all methods": {"on_each_member's_sign": {"agree": 1, "disagree": 1}, "on_each_pair's_order": {"agree": 1, "disagree": 0}}, "PW6B95-D3(BJ) against ωB97M-V": {"on_each_member's_sign": {"agree": 1, "disagree": 1}, "on_each_pair's_order": {"agree": 1, "disagree": 0}, "mean_difference": -20.0, "mean_absolute_difference_as_percent_of_the_mean_size": 37.7, "mean_absolute_difference_in_changes_between_members_as_percent_of_their_mean_size": 8.6}, "PBE0-D3(BJ) against ωB97M-V": {"on_each_member's_sign": {"agree": 1, "disagree": 1}, "on_each_pair's_order": {"agree": 1, "disagree": 0}, "mean_difference": -34.2, "mean_absolute_difference_as_percent_of_the_mean_size": 64.3, "mean_absolute_difference_in_changes_between_members_as_percent_of_their_mean_size": 15.0}, "r²SCAN-D4 against ωB97M-V": {"on_each_member's_sign": {"agree": 1, "disagree": 1}, "on_each_pair's_order": {"agree": 1, "disagree": 0}, "mean_difference": -54.1, "mean_absolute_difference_as_percent_of_the_mean_size": 101.9, "mean_absolute_difference_in_changes_between_members_as_percent_of_their_mean_size": 35.9}}}]}